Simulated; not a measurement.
{"material": "Imma Zn₂SnO₄(001) [spinel (100)] on Pnma MoO₃(100)", "family": "junctions of semiconductors and insulators", "design": {"substrate": "MoO3", "film": "Zn2SnO4", "fit": 1}, "method": "One abrupt interface between two stoichiometric slabs in vacuum, at 0 K, with the film strained to the substrate. Indices are on the axes of each space group's standard setting. Each crystal was relaxed beforehand in r²SCAN+rVV10 in VASP. The learned potential PET-MAD ranked its faces and endings, and with D3 chose the arrangement, and but for magnetic metals and some other magnets set the film's thinning and inner displacements and each slab's far face, which DFT holds as they are. r²SCAN+rVV10 in our DFT code (PAW, 480 eV, dipole correction) relaxed up to 6 Å on each side of the interface, and the same atoms of each slab alone, for up to three pairs of endings. The values are those of the pair with the highest work of separation less the cost of its two cuts, which is the potential's less what the bare slabs gain in DFT. That pair's bare film is then compared, by its shape, with a table, made once beforehand, of the substrates that this library's calculations relaxed for the same cut of its face. Here the most like of them lies clearly above the lowest in a cell that tiles this one, of those with no more paired anions. So the film is also started from that lowest slab, strained to fit, and relaxed and run in the same way as the search's. It ends 0.14 J/m² lower, so the work of separation, the film's bare levels and the dipole are that film's. The field that carries the film's band edges to the interface in the joined cell is still fitted with the search's own film. Band edges are those of the unstrained bulk crystals in HSE06, plus any spin–orbit shift, lined up by the atoms' potentials in each slab's middle, and followed to the interface along any field there. The spin–orbit shifts of MoO₃ and Zn₂SnO₄ are from r²SCAN in VASP.", "check_against_measurements": {"summary": "The valence offsets were compared with published measurements on 103 pairs, whatever face was measured, and the conduction offsets on 40, many of them derived from measured gaps. They were 0.91 and 0.93 eV off (root mean square). Half of the valence offsets were within 0.38 eV, but 19 missed by over 1 eV, and the worst by 3.9 eV. Sorted afterwards, those with a face that is said to be made neutral by a partly filled plane, or with a warning of a field, did no better than predicting no change, and those with a gap of over 6 eV were about 1.2 eV off. The work and the dipole are unchecked. About a fifth of the library was added after this comparison: most of its magnets, ordered alloys and semimetals, every crystal of over 24 atoms, and those with Pr, Nd or a noble gas.", "properties": {"valence offset": {"bar": "missed, with a mean error in a change of 0.92 eV, against a bar of 0.35 and 1.76 for predicting no change", "least_change_taken_as_resolved": "0.95 eV"}, "conduction offset": {"bar": "missed, with a mean error in a change of 0.70 eV, against a bar of 0.35 and 1.42 for predicting no change", "least_change_taken_as_resolved": "0.95 eV"}}}, "known_limit": "Our DFT code often warns that a k-mesh, which is shifted off Γ, lacks the crystal's symmetry. For 107 bulk crystals with that warning, the HSE06 gaps were within 0.1 eV of VASP's. Its effect on the slabs is untested.", "warnings": ["Zn₂SnO₄ is a small ordered cell, which stands for a crystal whose mixed atoms are usually disordered. Its gap and band edges may differ from a random one's by a few tenths of an eV.", "Nothing tests how far the two crystals would react in time, or whether this interface could be grown. Other faces, endings or oxygen contents can give very different values."], "caution": "Some of these results are doubtful; see the notes after them.", "substrate": {"formula": "MoO3", "space_group": "Pnma", "lattice_lengths_A": [13.616, 3.687, 3.901], "face": "(100)", "cells_in_the_ending": 1, "outer_planes_before_relaxing": "O, MoO at 1.8 Å, O at 2.2 Å", "on_the_relaxed_bare_face": "each element's outermost atom lies at a depth of 0.0 Å for O and 1.7 Å for Mo", "hse06_gap_eV": 3.2, "r2scan_rvv10_gap_without_spin_orbit_coupling_eV": 2.25, "spin_orbit_coupling_included": true, "bare_ionisation_energy_eV": 9.57, "bare_electron_affinity_eV": 6.37}, "film": {"formula": "Zn2SnO4", "space_group": "Imma", "lattice_lengths_A": [5.984, 6.236, 8.66], "face": "(001)", "cells_in_the_ending": 1, "outer_planes_before_relaxing": "Zn, Zn₂O₄ at 0.9 Å, Zn at 1.9 Å", "on_the_relaxed_bare_face": "each element's outermost atom lies at a depth of 0.0 Å for O, 0.3 Å for Zn and 3.0 Å for Sn", "note": "The lattice lengths are the unstrained crystal's, and the bare levels the strained film's.", "hse06_gap_eV": 2.82, "r2scan_rvv10_gap_without_spin_orbit_coupling_eV": 1.53, "spin_orbit_coupling_included": true, "bare_ionisation_energy_eV": 6.62, "bare_electron_affinity_eV": 3.81}, "fit": "2 cells of Zn₂SnO₄(001) on 5 of MoO₃(100), with [1-10] along [02-1], in 71.9 Å² and 288 atoms; the film is strained by −0.1% and −3.5% in the plane and +2.3% along its normal", "values": {"valence_offset_eV": 1.74, "conduction_offset_eV": 1.35, "work_of_separation_J_per_m2": 0.32, "shortest_distance_across_A": 2.07, "interface_dipole_eV": null, "alignment": "staggered (type II), with the lower conduction edge in MoO₃ and the higher valence edge in Zn₂SnO₄"}, "standard_errors": {}, "definitions": {"valence_offset_eV": "The film's valence edge less the substrate's.", "conduction_offset_eV": "The film's conduction edge less the substrate's.", "work_of_separation_J_per_m2": "The energy to part the interface into two relaxed slabs, with the film still strained.", "shortest_distance_across_A": "The shortest distance between an atom of the substrate and one of the film.", "interface_dipole_eV": "How far joining raises the film's levels against the substrate's, from where a common vacuum level puts them."}, "search": ["the learned potential PET-MAD, with D3's dispersion, relaxed 32 placings of 2 pairs of endings, and has a work of separation of 0.57 J/m² for this one, against its own bare slabs", "MoO₃ ends, before relaxing and in one cell of its face, in O, MoO at 1.8 Å, O at 2.2 Å", "Zn₂SnO₄ ends, before relaxing and in one cell of its face, in Zn, Zn₂O₄ at 0.9 Å, Zn at 1.9 Å", "Zn₂SnO₄'s indices are on its ordered cell's axes, and its (001) is the (100) face of its parent spinel"], "other_endings": ["with Zn₂SnO₄ ending in Sn₂O₄, Zn at 1.2 Å, Zn₂O₄ at 2.2 Å, the search's own cells rank 0.22 J/m² behind in the same DFT, and that pair was taken no further"], "bonding": "shortest distance across 2.07 Å (Zn–O, the film's atom first); contacts within 1.17 times their covalent radii and 0.7 Å of both atoms' shortest: Zn–O 2.8 per nm² at 2.07 Å", "structure": {"cell_A": [[-7.374, 3.901, 0.0], [-3.687, -7.803, 0.0], [0.0, 0.0, 60.48]], "symbols": "O Mo O O O O Mo O O Mo O O O O Mo O O Mo O O O O Mo O O Mo O O O O Mo O O Mo O O O O Mo O O Mo O O O O Mo O O Mo O O O O Mo O O Mo O O O O Mo O O Mo O O O O Mo O O Mo O O O O Mo O O Mo O O O O Mo O O Mo O O O O Mo O O Mo O O O O Mo O O Mo O O O O Mo O O Mo O O O O Mo O O O Sn Sn O O Zn O O Zn Zn O O Zn O O Sn Sn O O Zn O O Zn Zn O O Zn O O Sn Sn O O Zn O O Zn Zn O O Zn O O Sn Sn O O Zn O O Zn Zn O O Zn O O Sn Sn O O Zn O O Zn Zn O O Zn O O Sn Sn O O Zn O O Zn Zn O O Zn O O Sn Sn O O Zn O O Zn Zn O O Zn O O Sn Sn O O Zn O O Zn Zn O O Zn O O Sn Sn O O Zn O O Zn Zn O O Zn O O Sn Sn O O Zn O O Zn Zn O O Zn O O Sn Sn O O Zn O O Zn Zn O O Zn O O Sn Sn O O Zn O O Zn Zn O O Zn", "substrate_atoms": 120, "positions_from_the_learned_potential_A": [[-6.45, -3.79, 6.78], [-6.45, -3.62, 8.44], [-6.46, -1.89, 8.65], [-4.61, -3.92, 8.98], [-6.46, 0.0, 10.82], [-4.61, -2.02, 11.11], [-4.61, -0.29, 11.34], [-4.61, -0.13, 13.01], [-6.45, -2.08, 13.6], [-6.45, -2.25, 15.27], [-6.45, -0.08, 15.49], [-4.61, -1.95, 15.8], [-6.45, -1.95, 17.62], [-4.61, -3.82, 17.93], [-4.61, -1.65, 18.15], [-4.61, -1.82, 19.82], [-6.45, -3.77, 20.41], [-6.45, -3.63, 22.07], [-6.46, -1.9, 22.34], [-4.61, -3.92, 22.61], [-6.45, -0.03, 24.56], [-4.61, -2.03, 24.8], [-4.62, -0.31, 25.04], [-4.63, -0.23, 26.76], [-6.45, 0.11, 6.78], [-6.45, 0.28, 8.44], [-6.46, 2.02, 8.65], [-4.61, -0.02, 8.98], [-10.14, -3.9, 10.82], [-4.61, 1.88, 11.11], [-8.3, -4.19, 11.34], [-8.3, -4.04, 13.01], [-6.45, 1.82, 13.6], [-6.45, 1.65, 15.27], [-10.14, -3.98, 15.49], [-4.61, 1.95, 15.8], [-6.45, 1.95, 17.62], [-4.61, 0.08, 17.93], [-4.61, 2.25, 18.15], [-4.61, 2.08, 19.82], [-6.45, 0.13, 20.41], [-6.46, 0.27, 22.07], [-6.46, 2.0, 22.33], [-4.61, -0.02, 22.67], [-10.15, -3.93, 24.56], [-4.61, 1.83, 24.84], [-8.3, -4.23, 25.08], [-8.35, -4.11, 26.74], [-2.77, -3.79, 6.78], [-2.77, -3.62, 8.44], [-2.77, -1.89, 8.65], [-8.3, -0.02, 8.98], [-2.77, 0.0, 10.82], [-8.3, 1.88, 11.11], [-0.92, -0.29, 11.34], [-0.92, -0.13, 13.01], [-2.77, -2.08, 13.6], [-2.77, -2.25, 15.27], [-2.77, -0.08, 15.49], [-8.3, 1.95, 15.8], [-2.77, -1.95, 17.62], [-8.3, 0.08, 17.93], [-0.92, -1.65, 18.15], [-0.92, -1.82, 19.82], [-2.77, -3.77, 20.41], [-2.77, -3.63, 22.07], [-2.76, -1.9, 22.34], [-8.3, -0.01, 22.64], [-2.77, -0.01, 24.59], [-8.3, 1.91, 24.93], [-0.92, -0.27, 25.05], [-0.91, 0.03, 26.75], [-2.77, 0.11, 6.78], [-2.77, 0.28, 8.44], [-6.46, -5.79, 8.65], [-0.93, -0.02, 8.98], [-6.46, -3.9, 10.82], [-4.61, -5.92, 11.11], [-4.61, -4.19, 11.34], [-4.61, -4.04, 13.01], [-6.45, -5.99, 13.6], [-6.45, -6.15, 15.27], [-6.45, -3.98, 15.49], [-4.61, -5.85, 15.8], [-6.45, -5.85, 17.62], [-0.92, 0.08, 17.93], [-4.61, -5.55, 18.15], [-4.61, -5.72, 19.82], [-2.77, 0.13, 20.41], [-2.77, 0.27, 22.07], [-6.45, -5.8, 22.33], [-0.93, -0.02, 22.71], [-6.46, -3.93, 24.56], [-4.61, -5.92, 24.84], [-4.61, -4.19, 25.08], [-4.62, -4.02, 26.76], [-10.14, -3.79, 6.78], [-10.14, -3.62, 8.44], [-2.77, -5.79, 8.65], [-8.3, -3.92, 8.98], [-2.77, -3.9, 10.82], [-8.3, -2.02, 11.11], [-8.3, -0.29, 11.34], [-8.3, -0.13, 13.01], [-10.14, -2.08, 13.6], [-10.14, -2.25, 15.27], [-2.77, -3.98, 15.49], [-8.3, -1.95, 15.8], [-2.77, -5.85, 17.62], [-8.3, -3.82, 17.93], [-8.3, -1.65, 18.15], [-8.3, -1.82, 19.82], [-10.14, -3.77, 20.41], [-10.14, -3.63, 22.07], [-2.77, -5.8, 22.33], [-8.31, -3.92, 22.62], [-2.77, -3.91, 24.57], [-8.3, -2.07, 24.87], [-8.3, -0.33, 25.07], [-8.25, -0.13, 26.72], [-3.13, -3.42, 53.7], [-6.11, -4.54, 53.7], [-2.32, -1.54, 53.48], [-3.23, 1.39, 53.48], [-1.51, 0.32, 53.61], [-9.58, -2.43, 53.61], [-4.62, -3.98, 52.46], [-2.33, -1.45, 51.46], [-3.23, 1.3, 51.46], [-1.37, 0.41, 51.42], [-9.72, -2.52, 51.43], [-4.16, -5.51, 51.26], [-6.93, 3.41, 51.26], [-7.39, -4.95, 50.39], [-1.34, 0.47, 49.23], [-9.74, -2.57, 49.23], [-4.16, -5.44, 49.2], [-6.92, 3.34, 49.2], [-3.29, -3.55, 49.15], [-5.95, -4.41, 49.15], [-2.78, -0.07, 47.94], [-4.17, -5.35, 47.16], [-5.07, -2.6, 47.16], [-3.24, -3.49, 46.99], [-6.0, -4.46, 46.99], [-7.84, -3.58, 46.82], [-3.25, 1.48, 46.82], [-3.7, -6.9, 46.04], [-3.19, -3.43, 44.8], [-6.05, -4.52, 44.8], [-2.32, -1.54, 44.77], [-3.24, 1.39, 44.77], [-1.44, 0.36, 44.75], [-9.64, -2.46, 44.75], [-4.62, -3.98, 43.51], [-2.33, -1.45, 42.73], [-3.23, 1.3, 42.73], [-1.39, 0.41, 42.56], [-9.69, -2.51, 42.56], [-4.15, -5.53, 42.39], [-6.93, 3.43, 42.39], [-7.38, -4.95, 41.61], [-1.34, 0.47, 40.37], [-9.74, -2.57, 40.37], [-4.16, -5.44, 40.34], [-6.92, 3.34, 40.34], [-3.29, -3.55, 40.32], [-5.95, -4.41, 40.32], [-2.78, -0.07, 39.08], [-4.17, -5.35, 38.3], [-5.07, -2.6, 38.3], [-3.24, -3.49, 38.13], [-6.0, -4.46, 38.13], [-7.84, -3.58, 37.96], [-3.25, 1.48, 37.96], [-3.7, -6.9, 37.18], [-3.19, -3.43, 35.94], [-6.05, -4.52, 35.94], [-2.32, -1.54, 35.92], [-3.24, 1.39, 35.92], [-1.44, 0.36, 35.89], [-9.64, -2.46, 35.89], [-4.62, -3.98, 34.65], [-2.32, -1.44, 33.88], [-3.23, 1.29, 33.89], [-1.37, 0.41, 33.71], [-9.68, -2.53, 33.68], [-4.13, -5.53, 33.58], [-6.91, 3.42, 33.54], [-7.4, -4.96, 32.77], [-1.31, 0.48, 31.6], [-9.74, -2.57, 31.49], [-4.13, -5.42, 31.52], [-6.89, 3.34, 31.46], [-3.31, -3.53, 31.55], [-5.94, -4.43, 31.54], [-2.78, -0.07, 30.43], [-4.19, -5.31, 29.46], [-5.05, -2.65, 29.46], [-3.18, -3.51, 29.32], [-6.07, -4.46, 29.32], [-7.84, -3.74, 29.34], [-2.91, 1.37, 29.09], [-4.7, -7.08, 28.68], [-4.97, 2.44, 53.7], [-7.96, 1.31, 53.7], [-7.85, -3.49, 53.48], [-8.76, -0.56, 53.48], [-7.04, -1.63, 53.61], [-4.05, -0.48, 53.61], [-6.46, 1.87, 52.46], [-7.86, -3.4, 51.46], [-8.76, -0.65, 51.46], [-6.9, -1.54, 51.42], [-4.19, -0.57, 51.43], [-6.01, 0.34, 51.26], [-5.08, -2.45, 51.26], [-1.86, -3.0, 50.39], [-6.87, -1.48, 49.23], [-4.21, -0.62, 49.23], [-6.0, 0.41, 49.2], [-5.08, -2.51, 49.2], [-5.14, 2.3, 49.15], [-7.79, 1.45, 49.15], [-8.31, -2.03, 47.94], [-6.01, 0.5, 47.16], [-6.91, 3.25, 47.16], [-5.08, 2.36, 46.99], [-7.85, 1.39, 46.99], [-2.31, -1.63, 46.82], [-8.78, -0.47, 46.82], [-5.54, -1.05, 46.04], [-5.03, 2.42, 44.8], [-7.9, 1.33, 44.8], [-7.85, -3.49, 44.77], [-8.77, -0.56, 44.77], [-6.97, -1.59, 44.75], [-4.11, -0.51, 44.75], [-6.46, 1.88, 43.51], [-7.86, -3.4, 42.73], [-8.76, -0.65, 42.73], [-6.92, -1.54, 42.56], [-4.16, -0.56, 42.56], [-5.99, 0.33, 42.39], [-5.09, -2.43, 42.39], [-1.85, -3.0, 41.61], [-6.87, -1.48, 40.37], [-4.21, -0.62, 40.37], [-6.0, 0.41, 40.34], [-5.08, -2.51, 40.34], [-5.13, 2.31, 40.32], [-7.8, 1.44, 40.32], [-8.31, -2.03, 39.08], [-6.01, 0.5, 38.3], [-6.91, 3.25, 38.3], [-5.08, 2.36, 38.13], [-7.85, 1.39, 38.13], [-2.31, -1.63, 37.96], [-8.78, -0.47, 37.96], [-5.54, -1.05, 37.18], [-5.03, 2.42, 35.94], [-7.9, 1.33, 35.94], [-7.85, -3.49, 35.92], [-8.77, -0.56, 35.92], [-6.97, -1.59, 35.89], [-4.11, -0.51, 35.89], [-6.46, 1.88, 34.65], [-7.85, -3.4, 33.88], [-8.76, -0.65, 33.88], [-6.94, -1.53, 33.68], [-4.18, -0.56, 33.71], [-6.02, 0.33, 33.53], [-5.11, -2.42, 33.58], [-1.84, -3.0, 32.77], [-6.88, -1.48, 31.49], [-4.24, -0.64, 31.6], [-6.04, 0.41, 31.46], [-5.11, -2.54, 31.52], [-5.13, 2.28, 31.49], [-7.8, 1.47, 31.49], [-8.3, -2.02, 30.03], [-5.74, 0.56, 29.42], [-7.18, 3.19, 29.42], [-4.86, 2.31, 29.3], [-8.08, 1.45, 29.31], [-2.64, -1.52, 29.09], [-8.78, -0.31, 29.34], [-4.54, -0.88, 28.69]], "relaxed_positions_A": [[-6.45, -3.79, 6.78], [-6.45, -3.62, 8.44], [-6.46, -1.89, 8.65], [-4.61, -3.92, 8.98], [-6.46, 0.0, 10.82], [-4.61, -2.02, 11.11], [-4.61, -0.29, 11.34], [-4.61, -0.13, 13.01], [-6.45, -2.08, 13.6], [-6.45, -2.25, 15.27], [-6.45, -0.08, 15.49], [-4.61, -1.95, 15.8], [-6.45, -1.95, 17.62], [-4.61, -3.82, 17.93], [-4.61, -1.65, 18.15], [-4.61, -1.82, 19.82], [-6.45, -3.77, 20.41], [-6.46, -3.61, 22.07], [-6.46, -1.87, 22.3], [-4.61, -3.88, 22.61], [-6.45, -0.02, 24.4], [-4.61, -2.0, 24.72], [-4.62, -0.25, 24.96], [-4.66, -0.21, 26.67], [-6.45, 0.11, 6.78], [-6.45, 0.28, 8.44], [-6.46, 2.02, 8.65], [-4.61, -0.02, 8.98], [-10.14, -3.9, 10.82], [-4.61, 1.88, 11.11], [-8.3, -4.19, 11.34], [-8.3, -4.04, 13.01], [-6.45, 1.82, 13.6], [-6.45, 1.65, 15.27], [-10.14, -3.98, 15.49], [-4.61, 1.95, 15.8], [-6.45, 1.95, 17.62], [-4.61, 0.08, 17.93], [-4.61, 2.25, 18.15], [-4.61, 2.08, 19.82], [-6.45, 0.13, 20.41], [-6.45, 0.3, 22.07], [-6.46, 2.03, 22.3], [-4.6, 0.0, 22.62], [-10.15, -3.91, 24.4], [-4.62, 1.85, 24.76], [-8.31, -4.19, 24.97], [-8.43, -4.09, 26.63], [-2.77, -3.79, 6.78], [-2.77, -3.62, 8.44], [-2.77, -1.89, 8.65], [-8.3, -0.02, 8.98], [-2.77, 0.0, 10.82], [-8.3, 1.88, 11.11], [-0.92, -0.29, 11.34], [-0.92, -0.13, 13.01], [-2.77, -2.08, 13.6], [-2.77, -2.25, 15.27], [-2.77, -0.08, 15.49], [-8.3, 1.95, 15.8], [-2.77, -1.95, 17.62], [-8.3, 0.08, 17.93], [-0.92, -1.65, 18.15], [-0.92, -1.82, 19.82], [-2.77, -3.77, 20.41], [-2.77, -3.6, 22.07], [-2.76, -1.87, 22.3], [-8.3, 0.02, 22.62], [-2.77, -0.01, 24.46], [-8.29, 1.94, 24.82], [-0.92, -0.22, 24.96], [-0.89, 0.04, 26.66], [-2.77, 0.11, 6.78], [-2.77, 0.28, 8.44], [-6.46, -5.79, 8.65], [-0.93, -0.02, 8.98], [-6.46, -3.9, 10.82], [-4.61, -5.92, 11.11], [-4.61, -4.19, 11.34], [-4.61, -4.04, 13.01], [-6.45, -5.99, 13.6], [-6.45, -6.15, 15.27], [-6.45, -3.98, 15.49], [-4.61, -5.85, 15.8], [-6.45, -5.85, 17.62], [-0.92, 0.08, 17.93], [-4.61, -5.55, 18.15], [-4.61, -5.72, 19.82], [-2.77, 0.13, 20.41], [-2.77, 0.3, 22.07], [-6.46, -5.77, 22.3], [-0.93, 0.01, 22.65], [-6.47, -3.93, 24.45], [-4.61, -5.88, 24.76], [-4.61, -4.13, 24.97], [-4.61, -3.97, 26.64], [-10.14, -3.79, 6.78], [-10.14, -3.62, 8.44], [-2.77, -5.79, 8.65], [-8.3, -3.92, 8.98], [-2.77, -3.9, 10.82], [-8.3, -2.02, 11.11], [-8.3, -0.29, 11.34], [-8.3, -0.13, 13.01], [-10.14, -2.08, 13.6], [-10.14, -2.25, 15.27], [-2.77, -3.98, 15.49], [-8.3, -1.95, 15.8], [-2.77, -5.85, 17.62], [-8.3, -3.82, 17.93], [-8.3, -1.65, 18.15], [-8.3, -1.82, 19.82], [-10.14, -3.77, 20.41], [-10.14, -3.6, 22.07], [-2.77, -5.77, 22.3], [-8.3, -3.89, 22.6], [-2.76, -3.9, 24.44], [-8.31, -2.04, 24.81], [-8.29, -0.28, 24.95], [-8.19, -0.03, 26.59], [-3.13, -3.42, 53.62], [-6.11, -4.54, 53.62], [-2.32, -1.55, 53.4], [-3.23, 1.39, 53.4], [-1.51, 0.32, 53.54], [-9.57, -2.43, 53.54], [-4.62, -3.98, 52.38], [-2.33, -1.45, 51.39], [-3.23, 1.29, 51.39], [-1.37, 0.41, 51.35], [-9.72, -2.52, 51.35], [-4.16, -5.51, 51.19], [-6.92, 3.4, 51.19], [-7.38, -4.96, 50.32], [-1.34, 0.47, 49.15], [-9.74, -2.58, 49.15], [-4.16, -5.44, 49.13], [-6.92, 3.33, 49.13], [-3.29, -3.55, 49.07], [-5.95, -4.41, 49.07], [-2.78, -0.08, 47.86], [-4.17, -5.36, 47.08], [-5.07, -2.61, 47.08], [-3.23, -3.49, 46.91], [-6.0, -4.47, 46.91], [-7.83, -3.58, 46.75], [-3.24, 1.47, 46.75], [-3.7, -6.91, 45.96], [-3.19, -3.44, 44.72], [-6.05, -4.52, 44.72], [-2.31, -1.54, 44.7], [-3.24, 1.38, 44.7], [-1.44, 0.35, 44.68], [-9.64, -2.46, 44.68], [-4.62, -3.98, 43.43], [-2.32, -1.45, 42.65], [-3.23, 1.3, 42.65], [-1.39, 0.41, 42.48], [-9.69, -2.52, 42.48], [-4.15, -5.53, 42.32], [-6.93, 3.42, 42.32], [-7.38, -4.96, 41.53], [-1.34, 0.47, 40.29], [-9.74, -2.57, 40.29], [-4.16, -5.44, 40.27], [-6.92, 3.33, 40.27], [-3.28, -3.55, 40.25], [-5.95, -4.41, 40.25], [-2.78, -0.08, 39.0], [-4.17, -5.36, 38.22], [-5.07, -2.61, 38.22], [-3.23, -3.49, 38.05], [-6.0, -4.47, 38.05], [-7.83, -3.58, 37.89], [-3.24, 1.47, 37.89], [-3.7, -6.91, 37.1], [-3.19, -3.44, 35.86], [-6.05, -4.52, 35.86], [-2.31, -1.54, 35.84], [-3.24, 1.38, 35.84], [-1.44, 0.35, 35.82], [-9.64, -2.46, 35.82], [-4.62, -3.98, 34.57], [-2.33, -1.44, 33.8], [-3.22, 1.29, 33.8], [-1.37, 0.41, 33.65], [-9.68, -2.53, 33.62], [-4.12, -5.54, 33.48], [-6.91, 3.42, 33.44], [-7.39, -4.96, 32.7], [-1.31, 0.48, 31.5], [-9.74, -2.58, 31.38], [-4.12, -5.42, 31.44], [-6.89, 3.34, 31.38], [-3.3, -3.52, 31.45], [-5.93, -4.44, 31.45], [-2.77, -0.08, 30.37], [-4.2, -5.3, 29.37], [-5.04, -2.66, 29.37], [-3.17, -3.49, 29.24], [-6.07, -4.47, 29.25], [-7.82, -3.73, 29.21], [-2.91, 1.36, 28.98], [-4.68, -7.1, 28.61], [-4.97, 2.43, 53.62], [-7.95, 1.31, 53.62], [-7.85, -3.5, 53.4], [-8.76, -0.56, 53.4], [-7.04, -1.63, 53.54], [-4.04, -0.48, 53.54], [-6.46, 1.87, 52.38], [-7.86, -3.4, 51.39], [-8.76, -0.66, 51.39], [-6.9, -1.54, 51.35], [-4.19, -0.57, 51.35], [-6.01, 0.34, 51.19], [-5.08, -2.45, 51.19], [-1.85, -3.01, 50.32], [-6.87, -1.48, 49.15], [-4.21, -0.63, 49.15], [-6.0, 0.41, 49.13], [-5.08, -2.52, 49.13], [-5.14, 2.3, 49.07], [-7.79, 1.44, 49.07], [-8.31, -2.03, 47.86], [-6.01, 0.5, 47.08], [-6.91, 3.25, 47.08], [-5.08, 2.36, 46.91], [-7.84, 1.38, 46.91], [-2.3, -1.63, 46.75], [-8.78, -0.48, 46.75], [-5.54, -1.05, 45.96], [-5.03, 2.42, 44.72], [-7.89, 1.33, 44.72], [-7.84, -3.49, 44.7], [-8.77, -0.57, 44.7], [-6.97, -1.6, 44.68], [-4.11, -0.51, 44.68], [-6.46, 1.87, 43.43], [-7.85, -3.4, 42.65], [-8.76, -0.65, 42.65], [-6.92, -1.54, 42.48], [-4.16, -0.57, 42.48], [-5.99, 0.32, 42.32], [-5.09, -2.43, 42.32], [-1.85, -3.0, 41.53], [-6.87, -1.49, 40.29], [-4.21, -0.62, 40.29], [-6.0, 0.41, 40.27], [-5.08, -2.52, 40.27], [-5.13, 2.3, 40.25], [-7.8, 1.44, 40.25], [-8.31, -2.03, 39.0], [-6.01, 0.5, 38.22], [-6.91, 3.25, 38.22], [-5.08, 2.36, 38.05], [-7.84, 1.38, 38.05], [-2.3, -1.63, 37.89], [-8.78, -0.48, 37.89], [-5.54, -1.05, 37.1], [-5.03, 2.42, 35.86], [-7.89, 1.33, 35.86], [-7.84, -3.49, 35.84], [-8.77, -0.57, 35.84], [-6.97, -1.6, 35.82], [-4.11, -0.51, 35.82], [-6.46, 1.87, 34.57], [-7.85, -3.4, 33.8], [-8.76, -0.66, 33.8], [-6.93, -1.53, 33.62], [-4.18, -0.56, 33.65], [-6.01, 0.33, 33.44], [-5.11, -2.42, 33.48], [-1.84, -3.0, 32.7], [-6.87, -1.48, 31.39], [-4.24, -0.64, 31.5], [-6.03, 0.41, 31.39], [-5.12, -2.54, 31.44], [-5.12, 2.28, 31.4], [-7.8, 1.46, 31.39], [-8.3, -2.03, 29.96], [-5.76, 0.57, 29.33], [-7.17, 3.18, 29.32], [-4.88, 2.33, 29.23], [-8.04, 1.41, 29.22], [-2.64, -1.51, 28.99], [-8.79, -0.33, 29.2], [-4.55, -0.87, 28.63]], "largest_force_eV_per_A": 0.067}, "notes_on_the_results": {"warnings": ["The joined cell has next to no gap in r²SCAN, so the offsets depend on how the states there are filled.", "Alone, the slab of Zn₂SnO₄ has rearranged, moving an atom of Zn by 2.3 Å. Its bare levels are that slab's, and the work is measured against it.", "The joined cell is the search's own, and wasn't started again from the lower bare film, so it may not be the lowest. A lower one would have a higher work, and could have another line-up and dipole.", "The comparison with measurements had each search's own bare slabs and joined cell, so it doesn't test a work that is found this way."], "why_null": "Values of interface_dipole_eV that aren't known to be sound are left out."}, "run_times": ["structure search with the learned potential PET-MAD and D3 (288 atoms): 1,192 s on 16 vCPUs (AMD EPYC).", "r²SCAN+rVV10 potentials and edges of a bulk crystal in our DFT code, 2 runs (14 to 16 atoms): 6 to 10 s each on 16 vCPUs (AMD EPYC).", "HSE06 band edges of a bulk crystal in our DFT code, 2 runs (14 to 16 atoms): 13 to 15 s each on 16 vCPUs (AMD EPYC, Intel Xeon).", "r²SCAN+rVV10 relaxation of a slab in our DFT code, 5 runs (120 to 288 atoms): 100 to 1,453 s each on 16 vCPUs (AMD EPYC, Intel Xeon).", "r²SCAN+rVV10 single point of a slab in our DFT code, 2 runs (288 atoms): 514 to 775 s each on 60 vCPUs (AMD EPYC, Intel Xeon).", "r²SCAN+rVV10 single point of a slab in our DFT code, 3 runs (120 to 168 atoms): 155 to 366 s each on 16 vCPUs (Intel Xeon).", "r²SCAN+rVV10 relaxation of the film that starts from the table's slab in our DFT code (168 atoms): 434 s on 16 vCPUs (Intel Xeon).", "r²SCAN+rVV10 single point of the film that starts from the table's slab in our DFT code (168 atoms): 187 s on 16 vCPUs (Intel Xeon).", "HSE06 band edges of MoO₃, at listed points and over the zone, in our DFT code (16 atoms): 18 s on 16 vCPUs (Intel Xeon).", "HSE06 band edges of Zn₂SnO₄, at listed points and over the zone, in our DFT code (14 atoms): 13 s on 16 vCPUs (Intel Xeon)."]}